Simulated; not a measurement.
{"guest": "N", "face": "tetragonal MoSi₂(112)", "about": "N on the face and between the atoms under it. That bears on whether it gathers at the face of a growing film of MoSi2, or is buried in it. The face was cut from the crystal with a = 3.22, c = 7.87 Å, with Si outermost. Its outer atoms shift off their symmetric places, in patterns that lie within 0.02 eV a cell of one another.", "coverage": "8 N atoms in the cell, or 9.7 on each nm²", "method": "Plane-wave PAW DFT in VASP 6.6.1, with its usual datasets at 450 eV. rev-vdW-DF2 made the structures, from the proposals of the learned potential PET-MAD. RPBE, BEEF-vdW and r²SCAN+rVV10 are single points on those, with all lengths scaled to each one's own lattice. The face is an ideal one, in a small cell with no other defect, and energies are electronic unless they say otherwise. The slab is Mo20Si48, 10.3 Å thick with its lowest 20 atoms held, in a cell of 0.83 nm² by 24 Å. Its k-mesh is 3×2 shifted for structures and 4×4 shifted for energies, which are extrapolated from a Gaussian smearing of 0.2 eV, and have a dipole correction. The slab's runs have no spin, and each state was tested for a magnet from one start in rev-vdW-DF2. As the clean slab relaxed, an atom moved by 0.34 Å from the ideal cut. Against rev-vdW-DF2's, lengths are +0.5% in RPBE, +0.0% in BEEF-vdW, -0.5% in r²SCAN+rVV10. A depth is measured from the surface that a ball of radius 4 Å traces as it rolls over the film's nuclei. An atom is on the face where that is negative, shallow down to 2.15 Å, and deep from there to 4.3 Å.", "search": "PET-MAD relaxed 64 layers on the lone atom's sites, and DFT 1 of them.", "outcome": "No layer was found that both stays on the face as separate atoms and leaves the film's atoms on their sites, so no guest was taken under. In rev-vdW-DF2 the starts ended 1 with one of the film's atoms moved by over 1.5 Å. In the lowest, the guests' depths are -1.0, -1.0, -0.9, -0.9, -0.9, -0.9, -0.8 and -0.2 Å, and a film atom has moved by 1.5 Å.", "run_times": ["rev-vdW-DF2 single points on a crystal at several volumes in VASP (3 atoms): 444 s on 16 vCPUs (AMD EPYC).", "RPBE single points on a crystal at several volumes in VASP (3 atoms): 72 s on 16 vCPUs (AMD EPYC).", "BEEF-vdW single points on a crystal at several volumes in VASP (3 atoms): 454 s on 16 vCPUs (AMD EPYC).", "r²SCAN+rVV10 single points on a crystal at several volumes in VASP (3 atoms): 568 s on 16 vCPUs (AMD EPYC).", "a search with the learned potential PET-MAD, 2 runs (68 to 76 atoms): 81 to 273 s each on 16 vCPUs (AMD EPYC, Intel Xeon).", "rev-vdW-DF2 relaxation of a slab in VASP, with the learned potential PET-MAD choosing the steps, 3 runs (68 to 76 atoms): 604 to 933 s each on 16 vCPUs (AMD EPYC, Intel Xeon).", "rev-vdW-DF2 single point on a slab in VASP, with Bader's charges by critic2 (68 atoms): 613 s on 16 vCPUs (AMD EPYC).", "RPBE, BEEF-vdW and r²SCAN+rVV10 single points on a slab in VASP (68 atoms): 2,379 s on 16 vCPUs (Intel Xeon).", "rev-vdW-DF2 test for spin in VASP (68 atoms): 1,069 s on 16 vCPUs (AMD EPYC).", "rev-vdW-DF2 relaxation of a molecule, and its single points in four functionals, in VASP, 2 runs (2 to 4 atoms): 132 to 197 s each on 16 vCPUs (AMD EPYC, Intel Xeon)."]}